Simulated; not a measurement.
{"formula": "La3PdO", "space_group": "Pnma", "property": "Bader charges", "method": {"name": "r²SCAN, with Bader's analysis of the density", "program": "our DFT code", "known_error": "In our tests on over 100 crystals, our DFT code's and VASP's mean charges of an element differed by 0.01 e in the median, and by about 0.3 e at most, in perchlorates, where our DFT code's match a calculation with all the electrons."}, "notes": ["A Bader charge is not an oxidation state: in a salt it's usually smaller, and in an alloy it also counts how the atoms share the space.", "Our own script averages the atoms' charges, and gives any maximum of the density on a bond between two like atoms of a non-metal or metalloid to those atoms.", "Electrons between the atoms, as in an electride, count as an atom's unless the density has a maximum there."], "values": {"mean_charges_e": {"La": 1.15, "Pd": -2.0, "O": -1.45}, "mean_basin_volumes_Å3": {"La": 25.8, "Pd": 32.3, "O": 13.8}}, "structure": {"cell": {"a": 7.196, "b": 10.161, "c": 6.765}, "sites": [["La", "4c", 0.0269, 0.25, 0.1179], ["La", "8d", 0.1899, 0.0556, 0.6882], ["Pd", "4c", 0.4099, 0.25, 0.9477], ["O", "4a", 0, 0, 0]], "relaxed_in": "r²SCAN", "starting_structure": "a guess, made by putting other elements into another crystal's structure, and relaxing or resizing it with learned potentials"}, "ground_state": {"method": "r²SCAN", "program": "our DFT code", "energy_above_hull_meV_per_atom": 29, "magnetic_order": "none"}, "run_times": {"this_property": ["Our DFT code, r²SCAN single point with Bader charges (20 atoms, 200 k-points): 51 s on 16 vCPUs (Intel Xeon)."]}}